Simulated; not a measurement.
{"series": "Ti at the grain boundaries of Ru (hcp)", "what_changes": "the boundary", "about": "These values are gathered from the members' own records, and the series may have further members that aren't given here. A pair of members is compared in the methods that have both. The methods disagree on it if two put it in opposite orders, each by more than any stated margin, and it's otherwise too close to tell if one is within that margin. Signs are counted likewise. A percentage is null where the mean size is within the margin. Agreement between methods doesn't show that they're right.", "quantities": [{"quantity": "segregation energy, in eV: the guest's lowest form at the boundary less its lowest in the bulk, so negative where it's bound", "methods_and_checks": ["r²SCAN relaxations, from a learned potential's search, with the other methods as single points on those structures, scaled to their own lattices. They're at 0 K, with one guest in a small periodic cell. In our tests on 14 cases in metals, twice the area moved the lowest segregation energy by 0.04 eV on average (6% of the mean size, and at most 0.20 eV), and the change in the work of separation by 0.05 eV on average (5% of the mean size, and at most 0.39 eV). Harder searches on other potentials found a form over 0.05 eV lower, in the bulk or at the boundary, in none of 40 random cases, and on the faces in 1 of 40. This sort missed its lab check, of segregation energies in metals. Differences between guests' enthalpies in one metal were off by 0.43 eV, or 139% of their measured size. The median of three of our higher-energy boundaries stood for a polycrystal. Ours is the lowest site's energy at 0 K, while a measurement is made hot, and averages over many sites."], "members": [{"member": "Σ13 (31-40)[0001] symmetric tilt boundary", "r²SCAN": -0.81, "PBEsol": -0.87, "RPBE": -0.79}, {"member": "(10-11)[1-210] symmetric tilt boundary", "r²SCAN": -0.25, "PBEsol": -0.27, "RPBE": -0.25}, {"member": "(11-22)[1-100] symmetric tilt boundary", "r²SCAN": -0.28, "PBEsol": -0.3, "RPBE": -0.28}, {"member": "(10-13)[1-210] symmetric tilt boundary", "r²SCAN": -0.43, "PBEsol": -0.44, "RPBE": -0.41}, {"member": "(10-12)[1-210] symmetric tilt boundary", "r²SCAN": -0.38, "PBEsol": -0.41, "RPBE": -0.37}, {"member": "(11-21)[1-100] symmetric tilt boundary", "r²SCAN": -0.43, "PBEsol": -0.44, "RPBE": -0.39}, {"member": "(20-21)[1-210] symmetric tilt boundary", "r²SCAN": -0.49, "PBEsol": -0.5, "RPBE": -0.48}, {"member": "Σ7 (0001) twist boundary", "r²SCAN": -0.38, "PBEsol": -0.38, "RPBE": -0.34}, {"member": "Σ7 (21-30)[0001] symmetric tilt boundary", "r²SCAN": -0.97, "PBEsol": -1.03, "RPBE": -0.94}, {"member": "(11-23)[1-100] symmetric tilt boundary", "r²SCAN": -0.82, "PBEsol": -0.86, "RPBE": -0.79}, {"member": "(21-31) twin boundary", "r²SCAN": -0.5, "PBEsol": -0.53, "RPBE": -0.48}, {"member": "(11-24)[1-100] symmetric tilt boundary", "r²SCAN": -0.37, "PBEsol": -0.42, "RPBE": -0.38}], "agreement": {"margin": 0.05, "all methods": {"on_each_member's_sign": {"agree": 12, "disagree": 0}, "on_each_pair's_order": {"agree": 53, "disagree": 0, "too_close_to_tell": 13}}, "PBEsol against r²SCAN": {"on_each_member's_sign": {"agree": 12, "disagree": 0}, "on_each_pair's_order": {"agree": 53, "disagree": 0, "too_close_to_tell": 13}, "mean_difference": -0.0283, "mean_absolute_difference_as_percent_of_the_mean_size": 5.6, "mean_absolute_difference_in_changes_between_members_as_percent_of_their_mean_size": 9.4}, "RPBE against r²SCAN": {"on_each_member's_sign": {"agree": 12, "disagree": 0}, "on_each_pair's_order": {"agree": 53, "disagree": 0, "too_close_to_tell": 13}, "mean_difference": 0.0175, "mean_absolute_difference_as_percent_of_the_mean_size": 3.8, "mean_absolute_difference_in_changes_between_members_as_percent_of_their_mean_size": 7.4}}}, {"quantity": "change in the ideal work of separation, in eV for each guest, when the boundary is parted into two free faces, with the guest in its lowest form on or just under either face", "methods_and_checks": ["r²SCAN relaxations, from a learned potential's search, with the other methods as single points on those structures, scaled to their own lattices. They're at 0 K, with one guest in a small periodic cell. In our tests on 14 cases in metals, twice the area moved the lowest segregation energy by 0.04 eV on average (6% of the mean size, and at most 0.20 eV), and the change in the work of separation by 0.05 eV on average (5% of the mean size, and at most 0.39 eV). Harder searches on other potentials found a form over 0.05 eV lower, in the bulk or at the boundary, in none of 40 random cases, and on the faces in 1 of 40. This sort passed its lab check, of the sign of a guest's effect on cohesion in metals. Most of those measurements are loose, and the size of the change is unchecked."], "members": [{"member": "Σ13 (31-40)[0001] symmetric tilt boundary", "note": "In r²SCAN and RPBE, on the faces, the cell without the guest is magnetic, which may be an artefact.", "r²SCAN": 0.0, "PBEsol": -0.18, "RPBE": -0.02}, {"member": "(10-11)[1-210] symmetric tilt boundary", "r²SCAN": -0.17, "PBEsol": -0.25, "RPBE": -0.11}, {"member": "(11-22)[1-100] symmetric tilt boundary", "note": "In r²SCAN, on the faces, the cell without the guest is magnetic, which may be an artefact.", "r²SCAN": -0.21, "PBEsol": -0.29, "RPBE": -0.17}, {"member": "(10-13)[1-210] symmetric tilt boundary", "note": "In r²SCAN, on the faces, the cell without the guest is magnetic, which may be an artefact.", "r²SCAN": -0.14, "PBEsol": -0.26, "RPBE": -0.09}, {"member": "(10-12)[1-210] symmetric tilt boundary", "r²SCAN": -0.17, "PBEsol": -0.26, "RPBE": -0.06}, {"member": "(11-21)[1-100] symmetric tilt boundary", "note": "In r²SCAN, on the faces, the cell without the guest is magnetic, which may be an artefact.", "r²SCAN": -0.42, "PBEsol": -0.59, "RPBE": -0.37}, {"member": "(20-21)[1-210] symmetric tilt boundary", "note": "In r²SCAN, on the faces, the cell without the guest is magnetic, which may be an artefact.", "r²SCAN": -0.06, "PBEsol": -0.14, "RPBE": 0.0}, {"member": "Σ7 (0001) twist boundary", "r²SCAN": -0.13, "PBEsol": -0.18, "RPBE": -0.09}, {"member": "Σ7 (21-30)[0001] symmetric tilt boundary", "note": "In r²SCAN, PBEsol and RPBE, on the faces, the cell without the guest is magnetic, which may be an artefact.", "r²SCAN": 0.05, "PBEsol": -0.1, "RPBE": 0.04}, {"member": "(11-23)[1-100] symmetric tilt boundary", "note": "In r²SCAN, on the faces, the cell without the guest is magnetic, which may be an artefact.", "r²SCAN": 0.08, "PBEsol": -0.05, "RPBE": 0.14}, {"member": "(21-31) twin boundary", "note": "In r²SCAN, on the faces, the cell without the guest is magnetic, which may be an artefact.", "r²SCAN": -0.36, "PBEsol": -0.54, "RPBE": -0.32}, {"member": "(11-24)[1-100] symmetric tilt boundary", "note": "In r²SCAN, on the faces, the cell without the guest is magnetic, which may be an artefact.", "r²SCAN": -0.46, "PBEsol": -0.61, "RPBE": -0.38}], "agreement": {"margin": 0.05, "all methods": {"on_each_member's_sign": {"agree": 8, "disagree": 0, "too_close_to_tell": 4}, "on_each_pair's_order": {"agree": 48, "disagree": 0, "too_close_to_tell": 18}}, "PBEsol against r²SCAN": {"on_each_member's_sign": {"agree": 9, "disagree": 0, "too_close_to_tell": 3}, "on_each_pair's_order": {"agree": 49, "disagree": 0, "too_close_to_tell": 17}, "mean_difference": -0.122, "mean_absolute_difference_as_percent_of_the_mean_size": 64.9, "mean_absolute_difference_in_changes_between_members_as_percent_of_their_mean_size": 25.8}, "RPBE against r²SCAN": {"on_each_member's_sign": {"agree": 9, "disagree": 0, "too_close_to_tell": 3}, "on_each_pair's_order": {"agree": 51, "disagree": 0, "too_close_to_tell": 15}, "mean_difference": 0.0467, "mean_absolute_difference_as_percent_of_the_mean_size": 27.6, "mean_absolute_difference_in_changes_between_members_as_percent_of_their_mean_size": 18.7}}}]}